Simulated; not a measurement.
{"series": "Paramagnetic pairs with Sr on a site of Zr in monoclinic ZrO₂, at the charge +1", "what_changes": "its partner (a small v is a vacancy)", "about": "These values are gathered from the members' own records, and the series may have further members that aren't given here. A pair of members is compared in the methods that have both. The methods disagree on it if two put it in opposite orders, each by more than any stated margin, and it's otherwise too close to tell if one is within that margin. Signs are counted likewise. A percentage is null where the mean size is within the margin. Agreement between methods doesn't show that they're right.", "quantities": [{"quantity": "the principal hyperfine coupling of ¹⁷O, for the shell and along the axis where it's largest in HSE06, in MHz", "methods_and_checks": ["These are calculated by DFT in VASP, in HSE06, a dielectric-dependent PBE0, r²SCAN and PBEsol, all at HSE06's static structure, with no spin–orbit coupling. Even in the hybrids, a small isotropic part can be off by tens of per cent or more for that reason, as each record's tests on radicals show. Each cell has one k-point. For the same spin density a coupling goes as 1/S. Against measured couplings, HSE06's median error in size was 7% for nuclei other than transition-metal guests' own, which passed our check, and 39% for those, which missed it: d³ and d⁵ ions were too small, and the d⁷ and d⁸ ions of Co, Ni and Cu too large."], "members": [{"member": "C_O, S = 1/2", "note": "on site 2 of O's 2 kinds (3 Zr at a mean 2.09 Å in the crystal); a small coupling of Zr is rough; never the lowest charge", "HSE06": -49.9, "DD-PBE0": -48.6, "r²SCAN": -54.5, "PBEsol": -40.5}, {"member": "v_O, S = 1/2", "note": "on site 2 of O's 2 kinds (3 Zr at a mean 2.09 Å in the crystal); a small coupling of Zr is rough; never the lowest charge", "HSE06": -269.0, "DD-PBE0": -259.0, "r²SCAN": -289.0, "PBEsol": -189.0}], "agreement": {"margin": 1.0, "all methods": {"on_each_member's_sign": {"agree": 2, "disagree": 0}, "on_each_pair's_order": {"agree": 1, "disagree": 0}}, "DD-PBE0 against HSE06": {"on_each_member's_sign": {"agree": 2, "disagree": 0}, "on_each_pair's_order": {"agree": 1, "disagree": 0}, "mean_difference": 5.65, "mean_absolute_difference_as_percent_of_the_mean_size": 3.5, "mean_absolute_difference_in_changes_between_members_as_percent_of_their_mean_size": 4.0}, "r²SCAN against HSE06": {"on_each_member's_sign": {"agree": 2, "disagree": 0}, "on_each_pair's_order": {"agree": 1, "disagree": 0}, "mean_difference": -12.3, "mean_absolute_difference_as_percent_of_the_mean_size": 7.7, "mean_absolute_difference_in_changes_between_members_as_percent_of_their_mean_size": 7.0}, "PBEsol against HSE06": {"on_each_member's_sign": {"agree": 2, "disagree": 0}, "on_each_pair's_order": {"agree": 1, "disagree": 0}, "mean_difference": 44.7, "mean_absolute_difference_as_percent_of_the_mean_size": 28.0, "mean_absolute_difference_in_changes_between_members_as_percent_of_their_mean_size": 32.2}}}, {"quantity": "the principal hyperfine coupling of ⁹¹Zr, for the shell and along the axis where it's largest in HSE06, in MHz", "methods_and_checks": ["These are calculated by DFT in VASP, in HSE06, a dielectric-dependent PBE0, r²SCAN and PBEsol, all at HSE06's static structure, with no spin–orbit coupling. Even in the hybrids, a small isotropic part can be off by tens of per cent or more for that reason, as each record's tests on radicals show. Each cell has one k-point. For the same spin density a coupling goes as 1/S. Against measured couplings, HSE06's median error in size was 7% for nuclei other than transition-metal guests' own, which passed our check, and 39% for those, which missed it: d³ and d⁵ ions were too small, and the d⁷ and d⁸ ions of Co, Ni and Cu too large."], "members": [{"member": "C_O, S = 1/2", "note": "on site 2 of O's 2 kinds (3 Zr at a mean 2.09 Å in the crystal); a small coupling of Zr is rough; never the lowest charge", "HSE06": -37.4, "DD-PBE0": -35.9, "PBEsol": -36.5}, {"member": "v_O, S = 1/2", "note": "on site 2 of O's 2 kinds (3 Zr at a mean 2.09 Å in the crystal); a small coupling of Zr is rough; never the lowest charge", "HSE06": 14.4, "DD-PBE0": 13.9, "r²SCAN": 13.1, "PBEsol": 10.7}]}]}